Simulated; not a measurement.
{"material": "Im-3m Ra(100) on I-42d SiO₂(100)", "family": "metals on semiconductors and insulators", "design": {"substrate": "SiO2 I-42d", "film": "Ra", "fit": 1}, "method": "One abrupt interface between two stoichiometric slabs in vacuum, at 0 K, with the film strained to the substrate. Indices are on the axes of each space group's standard setting. Each crystal was relaxed beforehand in r²SCAN+rVV10 in VASP. The learned potential PET-MAD ranked its faces and endings, and with D3 chose the arrangement, and but for magnetic metals and some other magnets set the film's thinning and inner displacements and each slab's far face, which DFT holds as they are. r²SCAN+rVV10 in our DFT code (PAW, 480 eV, dipole correction) relaxed up to 6 Å on each side of the interface, and the same atoms of each slab alone, for up to three pairs of endings. The values are those of the pair with the highest work of separation less the cost of its two cuts, which is the potential's less what the bare slabs gain in DFT. That pair's bare substrate is then looked up in a table, made once beforehand, of the slabs that this library's calculations relaxed for the same cut of that face. The lowest in the same cell and on the same k-mesh is taken, unless one on another mesh, or in a smaller cell that tiles this one, is clearly lower. Any with more paired anions is passed over. The table's slab is run as it stands, in this cell and on this k-mesh, and here it's 1.06 J/m² lower than the search's own. So the work of separation, the substrate's bare levels and the dipole are that slab's. The bare film is the search's own, and may not be its lowest. The field that carries the joined cell's band edges to the interface is still fitted with the search's own slab. Band edges are those of the unstrained bulk crystals in HSE06, plus any spin–orbit shift, lined up by the atoms' potentials in each slab's middle, and followed to the interface along any field there.", "check_against_measurements": {"summary": "The barriers were compared with published measurements on 249 pairs, whatever face was measured and with a pair's two barriers related by its measured gap, and were 0.45 eV off for electrons and 0.53 for holes (root mean square), with the largest misses on wide gaps. Their differences between two substrates under one metal beat predicting none, though for electrons only narrowly without the gaps of over 5 eV, but those between two metals on one substrate didn't: they were 0.44 eV off against 0.38, though 70% of those measured at 0.2 eV or more had the right sign. The works were compared with those of 62 pairs, mostly from liquid drops on ceramics or glass and then raised by 28% (the median by which the solid metals' calculated surface energies exceed their liquids' measured surface tensions), and were 0.76 J/m² too high on average, most of all on nitrides, SiC and diamond, and their differences were worse than predicting none (1.04 against 0.54 J/m²). The dipole is unchecked. Where two metals' barriers were calculated to differ by 0.65 eV or more, the measured difference was typically a third of that, so a ranking of metals is the calculation's, and may not hold in real contacts. The 25 electron barriers that were calculated at 0.6 eV or less, with 1.5 eV or more for holes, were 0.5 eV too low on average. About a fifth of the library was added after this comparison: most of its magnets, ordered alloys and semimetals, every crystal of over 24 atoms, and those with Pr, Nd or a noble gas. Eleven electron barriers with those metals, seven of them Cr's, were then 0.77 eV off, or 0.43 without Cr on BN, which was 2.2 eV too low. Three more were stopped unfinished.", "properties": {"electron barrier": {"bar": "missed, with an error in a change of substrate of 0.63 eV, against a bar of 0.40 and 1.31 for predicting no change", "least_change_taken_as_resolved": "0.65 eV"}, "hole barrier": {"bar": "missed, with an error in a change of substrate of 0.80 eV, against a bar of 0.40 and 1.71 for predicting no change", "least_change_taken_as_resolved": "0.8 eV"}}, "failed": {"a barrier's change between two metals on one substrate": "an error of 0.44 eV, against a bar of 0.40 and 0.38 for predicting no change", "work of separation": "an error in a change of 1.04 J/m², against a bar of 0.45 and 0.54 for predicting no change"}}, "known_limit": "Against measurements of liquid metals on crystals with a gap, this method's works of separation did worse than predicting no change. They are those of ideal, clean faces, and can be many times the measured ones, above all on diamond, SiC and nitrides. Our DFT code often warns that a k-mesh, which is shifted off Γ, lacks the crystal's symmetry. For 107 bulk crystals with that warning, the HSE06 gaps were within 0.1 eV of VASP's. Its effect on the slabs is untested.", "warnings": ["Nothing tests how far the two crystals would react in time, or whether this interface could be grown. Other faces, endings or oxygen contents can give very different values."], "caution": "Some of these results are doubtful; see the notes after them.", "substrate": {"formula": "SiO2", "space_group": "I-42d", "lattice_lengths_A": [4.886, 4.886, 7.298], "face": "(100)", "cells_in_the_ending": 1, "outer_planes_before_relaxing": "O, O at 0.7 Å, Si₂ at 1.2 Å, O at 1.7 Å (the cut goes through a plane of O₂, and leaves it partly filled, with O)", "on_the_relaxed_bare_face": "each element's outermost atom lies at a depth of 0.0 Å for O and 1.1 Å for Si", "hse06_gap_eV": 7.83, "r2scan_rvv10_gap_without_spin_orbit_coupling_eV": 6.53, "spin_orbit_coupling_included": false, "bare_ionisation_energy_eV": 9.82, "bare_electron_affinity_eV": 2.0}, "film": {"formula": "Ra", "space_group": "Im-3m", "lattice_lengths_A": [5.197, 5.197, 5.197], "face": "(100)", "cells_in_the_ending": 1, "outer_planes_before_relaxing": "Ra, Ra at 2.6 Å", "note": "The lattice lengths are the unstrained crystal's, and the bare levels the strained film's.", "bare_work_function_eV": 2.31}, "fit": "4 cells of Ra(100) on 3 of SiO₂(100), with [01-1] along [001], in 107.0 Å² and 164 atoms; the film is strained by −0.3% and −0.7% in the plane and +1.5% along its normal", "values": {"electron_barrier_eV": 1.18, "hole_barrier_eV": 6.64, "work_of_separation_J_per_m2": 1.59, "shortest_distance_across_A": 2.64, "interface_dipole_eV": -0.87}, "standard_errors": {}, "definitions": {"electron_barrier_eV": "The substrate's conduction edge less the Fermi level.", "hole_barrier_eV": "The Fermi level less the substrate's valence edge.", "work_of_separation_J_per_m2": "The energy to part the interface into two relaxed slabs, with the film still strained.", "shortest_distance_across_A": "The shortest distance between an atom of the substrate and one of the film.", "interface_dipole_eV": "How far joining raises the film's levels against the substrate's, from where a common vacuum level puts them."}, "search": ["the learned potential PET-MAD, with D3's dispersion, relaxed 32 placings, and has a work of separation of 2.70 J/m² for this one, against its own bare slabs", "SiO₂ ends, before relaxing and in one cell of its face, in O, O at 0.7 Å, Si₂ at 1.2 Å, O at 1.7 Å (the cut goes through a plane of O₂, and leaves it partly filled, with O)"], "other_endings": [], "bonding": "shortest distance across 2.64 Å (Ra–O, the film's atom first); contacts within 1.17 times their covalent radii and 0.7 Å of both atoms' shortest: Ra–O 16.8 per nm² at 2.64–3.32 Å, Ra–Si 2.8 per nm² at 3.29–3.40 Å", "structure": {"cell_A": [[0.0, 7.298, 0.0], [-14.657, 0.0, 0.0], [0.0, 0.0, 44.8]], "symbols": "O O Si Si O O O O Si Si O O O O Si Si O O O O Si Si O O O O Si Si O O O O Si Si O O O O Si Si O O O O Si Si O O O O Si Si O O O O Si Si O O O O Si Si O O O O Si Si O O O O Si Si O O O O Si Si O O O O Si Si O O O O Si Si O O O O Si Si O O O O Si Si O O O O Si Si O O O O Si Si O O O O Si Si O O O O Si Si O O O O Si Si O O O O Si Si O O Ra Ra Ra Ra Ra Ra Ra Ra Ra Ra Ra Ra Ra Ra Ra Ra Ra Ra Ra Ra", "substrate_atoms": 144, "positions_from_the_learned_potential_A": [[-5.68, 0.76, 6.78], [-8.7, 2.74, 7.46], [-9.94, 1.63, 7.84], [-7.6, 3.28, 8.42], [-6.15, 2.75, 8.57], [-7.91, 4.59, 9.24], [-9.23, 1.02, 9.22], [-6.03, 6.36, 9.9], [-7.28, 5.53, 10.45], [-4.84, 0.05, 10.4], [-8.48, 6.47, 10.94], [-5.41, 0.91, 11.65], [-6.8, 4.55, 11.64], [-8.55, 2.74, 12.34], [-4.89, 1.82, 12.87], [-7.33, 3.65, 12.87], [-6.11, 2.74, 13.4], [-7.86, 4.56, 14.09], [-9.24, 0.91, 14.09], [-6.11, 6.39, 14.79], [-7.33, 5.47, 15.31], [-9.77, 0.0, 15.31], [-8.55, 6.39, 15.84], [-5.41, 0.91, 16.54], [-6.8, 4.56, 16.54], [-8.55, 2.74, 17.23], [-4.89, 1.82, 17.76], [-7.33, 3.65, 17.76], [-6.11, 2.74, 18.28], [-7.86, 4.56, 18.98], [-9.24, 0.91, 18.98], [-6.11, 6.39, 19.67], [-7.33, 5.47, 20.2], [-9.77, 0.0, 20.2], [-8.55, 6.38, 20.76], [-5.4, 0.91, 21.44], [-6.76, 4.51, 21.37], [-8.45, 2.56, 22.04], [-4.83, 1.79, 22.64], [-7.29, 3.55, 22.52], [-6.04, 2.75, 23.2], [-7.91, 4.46, 23.72], [-9.26, 1.02, 23.99], [-5.75, 6.01, 24.23], [-7.12, 5.37, 24.82], [-9.65, 0.02, 25.32], [-8.19, 6.46, 25.35], [-6.85, 4.44, 26.12], [-0.8, 0.76, 6.78], [-3.82, 2.74, 7.46], [-5.05, 1.63, 7.84], [-2.72, 3.28, 8.42], [-1.26, 2.75, 8.57], [-3.02, 4.59, 9.24], [-4.34, 1.02, 9.22], [-1.14, 6.36, 9.9], [-2.4, 5.53, 10.45], [-14.62, 0.05, 10.4], [-3.59, 6.47, 10.94], [-0.53, 0.91, 11.65], [-1.92, 4.55, 11.64], [-3.66, 2.74, 12.34], [-0.0, 1.82, 12.87], [-2.44, 3.65, 12.87], [-1.22, 2.74, 13.4], [-2.97, 4.56, 14.09], [-4.36, 0.91, 14.09], [-1.22, 6.39, 14.79], [-2.44, 5.47, 15.31], [-4.89, 0.0, 15.31], [-3.66, 6.39, 15.84], [-0.53, 0.91, 16.54], [-1.92, 4.56, 16.54], [-3.66, 2.74, 17.23], [-0.0, 1.82, 17.76], [-2.44, 3.65, 17.76], [-1.22, 2.74, 18.28], [-2.97, 4.56, 18.98], [-4.36, 0.91, 18.98], [-1.22, 6.39, 19.67], [-2.44, 5.47, 20.2], [-4.89, 0.0, 20.2], [-3.66, 6.39, 20.75], [-0.49, 0.9, 21.47], [-1.9, 4.59, 21.45], [-3.6, 2.72, 22.18], [-14.63, 1.75, 22.73], [-2.39, 3.67, 22.66], [-1.14, 2.79, 23.22], [-2.91, 4.54, 23.95], [-4.35, 0.93, 23.93], [-0.93, 6.08, 24.86], [-2.38, 5.44, 25.22], [-4.98, 7.23, 25.15], [-3.54, 6.5, 25.62], [-2.24, 4.43, 26.48], [-10.57, 0.76, 6.78], [-13.59, 2.74, 7.46], [-0.17, 1.63, 7.84], [-12.49, 3.28, 8.42], [-11.03, 2.75, 8.57], [-12.79, 4.59, 9.24], [-14.11, 1.02, 9.22], [-10.91, 6.36, 9.9], [-12.17, 5.53, 10.45], [-9.73, 0.05, 10.4], [-13.37, 6.47, 10.94], [-10.3, 0.91, 11.65], [-11.69, 4.55, 11.64], [-13.44, 2.74, 12.34], [-9.77, 1.82, 12.87], [-12.21, 3.65, 12.87], [-10.99, 2.74, 13.4], [-12.74, 4.56, 14.09], [-14.13, 0.91, 14.09], [-10.99, 6.39, 14.79], [-12.21, 5.47, 15.31], [0.0, 0.0, 15.31], [-13.44, 6.39, 15.84], [-10.3, 0.91, 16.54], [-11.69, 4.56, 16.54], [-13.44, 2.74, 17.23], [-9.77, 1.82, 17.76], [-12.21, 3.65, 17.76], [-10.99, 2.74, 18.28], [-12.74, 4.56, 18.98], [-14.13, 0.91, 18.98], [-10.99, 6.39, 19.67], [-12.21, 5.47, 20.2], [0.0, 0.0, 20.2], [-13.44, 6.38, 20.75], [-10.33, 0.85, 21.48], [-11.7, 4.56, 21.44], [-13.34, 2.65, 22.34], [-9.73, 1.77, 22.63], [-12.15, 3.67, 22.68], [-10.84, 2.84, 23.2], [-12.64, 4.59, 23.94], [-14.28, 0.91, 24.06], [-10.65, 6.17, 24.59], [-12.03, 5.54, 25.16], [-14.65, 0.08, 25.5], [-13.18, 6.55, 25.66], [-11.76, 4.54, 26.41], [-14.45, 5.93, 38.02], [-14.46, 2.29, 35.07], [-14.46, 5.93, 32.37], [-14.44, 1.99, 29.83], [-14.44, 3.45, 25.95], [-7.12, 5.93, 38.02], [-7.14, 2.29, 35.07], [-7.13, 5.93, 32.37], [-7.18, 2.76, 30.05], [-7.06, 6.6, 27.94], [-3.46, 2.28, 38.02], [-3.47, 5.93, 35.07], [-3.47, 2.28, 32.37], [-2.71, 5.8, 28.93], [-4.66, 3.03, 26.15], [-10.79, 2.28, 38.02], [-10.8, 5.93, 35.07], [-10.8, 2.28, 32.37], [-11.44, 5.68, 29.0], [-9.47, 3.28, 25.98]], "relaxed_positions_A": [[-5.68, 0.76, 6.78], [-8.7, 2.74, 7.46], [-9.94, 1.63, 7.84], [-7.6, 3.28, 8.42], [-6.15, 2.75, 8.57], [-7.91, 4.59, 9.24], [-9.23, 1.02, 9.22], [-6.03, 6.36, 9.9], [-7.28, 5.53, 10.45], [-4.84, 0.05, 10.4], [-8.48, 6.47, 10.94], [-5.41, 0.91, 11.65], [-6.8, 4.55, 11.64], [-8.55, 2.74, 12.34], [-4.89, 1.82, 12.87], [-7.33, 3.65, 12.87], [-6.11, 2.74, 13.4], [-7.86, 4.56, 14.09], [-9.24, 0.91, 14.09], [-6.11, 6.39, 14.79], [-7.33, 5.47, 15.31], [-9.77, 0.0, 15.31], [-8.55, 6.39, 15.84], [-5.41, 0.91, 16.54], [-6.8, 4.56, 16.54], [-8.55, 2.74, 17.23], [-4.89, 1.82, 17.76], [-7.33, 3.65, 17.76], [-6.11, 2.74, 18.28], [-7.86, 4.56, 18.98], [-9.24, 0.91, 18.98], [-6.11, 6.39, 19.67], [-7.33, 5.47, 20.2], [-9.77, 0.0, 20.2], [-8.55, 6.38, 20.73], [-5.39, 0.91, 21.43], [-6.77, 4.53, 21.37], [-8.42, 2.56, 22.0], [-4.8, 1.78, 22.65], [-7.28, 3.55, 22.55], [-6.0, 2.77, 23.16], [-7.94, 4.4, 23.76], [-9.18, 0.97, 23.93], [-5.99, 6.2, 24.2], [-7.22, 5.38, 24.87], [-9.77, 0.01, 25.22], [-8.43, 6.3, 25.45], [-6.78, 4.48, 26.12], [-0.8, 0.76, 6.78], [-3.82, 2.74, 7.46], [-5.05, 1.63, 7.84], [-2.72, 3.28, 8.42], [-1.26, 2.75, 8.57], [-3.02, 4.59, 9.24], [-4.34, 1.02, 9.22], [-1.14, 6.36, 9.9], [-2.4, 5.53, 10.45], [-14.62, 0.05, 10.4], [-3.59, 6.47, 10.94], [-0.53, 0.91, 11.65], [-1.92, 4.55, 11.64], [-3.66, 2.74, 12.34], [0.0, 1.82, 12.87], [-2.44, 3.65, 12.87], [-1.22, 2.74, 13.4], [-2.97, 4.56, 14.09], [-4.36, 0.91, 14.09], [-1.22, 6.39, 14.79], [-2.44, 5.47, 15.31], [-4.89, 0.0, 15.31], [-3.66, 6.39, 15.84], [-0.53, 0.91, 16.54], [-1.92, 4.56, 16.54], [-3.66, 2.74, 17.23], [0.0, 1.82, 17.76], [-2.44, 3.65, 17.76], [-1.22, 2.74, 18.28], [-2.97, 4.56, 18.98], [-4.36, 0.91, 18.98], [-1.22, 6.39, 19.67], [-2.44, 5.47, 20.2], [-4.89, 0.0, 20.2], [-3.66, 6.38, 20.72], [-0.51, 0.92, 21.43], [-1.91, 4.57, 21.43], [-3.54, 2.65, 22.12], [-14.59, 1.77, 22.67], [-2.38, 3.64, 22.65], [-1.08, 2.81, 23.19], [-2.96, 4.48, 23.9], [-4.33, 0.93, 23.93], [-1.11, 6.21, 24.65], [-2.44, 5.43, 25.15], [-5.05, 7.26, 25.13], [-3.71, 6.35, 25.59], [-2.14, 4.48, 26.41], [-10.57, 0.76, 6.78], [-13.59, 2.74, 7.46], [-0.17, 1.63, 7.84], [-12.49, 3.28, 8.42], [-11.03, 2.75, 8.57], [-12.79, 4.59, 9.24], [-14.11, 1.02, 9.22], [-10.91, 6.36, 9.9], [-12.17, 5.53, 10.45], [-9.73, 0.05, 10.4], [-13.37, 6.47, 10.94], [-10.3, 0.91, 11.65], [-11.69, 4.55, 11.64], [-13.44, 2.74, 12.34], [-9.77, 1.82, 12.87], [-12.21, 3.65, 12.87], [-10.99, 2.74, 13.4], [-12.74, 4.56, 14.09], [-14.13, 0.91, 14.09], [-10.99, 6.39, 14.79], [-12.21, 5.47, 15.31], [0.0, 0.0, 15.31], [-13.44, 6.39, 15.84], [-10.3, 0.91, 16.54], [-11.69, 4.56, 16.54], [-13.44, 2.74, 17.23], [-9.77, 1.82, 17.76], [-12.21, 3.65, 17.76], [-10.99, 2.74, 18.28], [-12.74, 4.56, 18.98], [-14.13, 0.91, 18.98], [-10.99, 6.39, 19.67], [-12.21, 5.47, 20.2], [0.0, 0.0, 20.2], [-13.44, 6.38, 20.73], [-10.31, 0.88, 21.45], [-11.68, 4.56, 21.41], [-13.31, 2.62, 22.16], [-9.69, 1.77, 22.63], [-12.13, 3.62, 22.64], [-10.83, 2.81, 23.16], [-12.7, 4.48, 23.9], [-14.16, 0.9, 23.95], [-10.86, 6.32, 24.41], [-12.08, 5.5, 25.07], [-14.71, 0.05, 25.34], [-13.35, 6.36, 25.59], [-11.66, 4.58, 26.32], [-14.48, 6.17, 38.02], [-14.49, 2.53, 35.07], [-14.49, 6.17, 32.37], [-14.58, 2.37, 30.1], [-14.41, 3.39, 26.02], [-7.15, 6.17, 38.02], [-7.16, 2.53, 35.07], [-7.16, 6.17, 32.37], [-7.11, 2.76, 30.23], [-7.11, 6.58, 28.04], [-3.48, 2.53, 38.02], [-3.5, 6.18, 35.07], [-3.5, 2.52, 32.37], [-2.73, 6.06, 28.87], [-4.59, 3.05, 26.42], [-10.81, 2.53, 38.02], [-10.83, 6.18, 35.07], [-10.83, 2.52, 32.37], [-11.57, 6.11, 28.74], [-9.4, 3.19, 26.23]], "largest_force_eV_per_A": 0.065}, "notes_on_the_results": {"warnings": ["Alone, the slab of SiO₂ has states deep in its gap, as a face that isn't fully reconstructed does. Its bare levels, the dipole and the work may therefore be far from a real surface's, and so may the line-up where the crystals hardly bond.", "The joined cell has rearranged, moving an atom of Ra in Ra by 3.0 Å, and another search could end elsewhere.", "Alone, the slab of SiO₂ has rearranged, moving an atom of O by 2.2 Å. Its bare levels are that slab's, and the work is measured against it.", "In the joined cell, through much of the slab of Ra, some distances between neighbours have changed by about 0.4 Å beyond any strain, so it may no longer have the structure that is named.", "The method joins the film to the table's slab again only where under 0.5 J/m² of work is left, so this joined cell is the search's own, and may not be the lowest. A lower one would have a higher work, and could have another line-up and dipole.", "The comparison with measurements had each search's own bare slabs and joined cell, so it doesn't test a work that is found this way."]}, "run_times": ["structure search with the learned potential PET-MAD and D3 (164 atoms): 581 s on 16 vCPUs (AMD EPYC).", "r²SCAN+rVV10 potentials and edges of a bulk crystal in our DFT code (6 atoms): 6 s on 16 vCPUs (AMD EPYC).", "HSE06 band edges of a bulk crystal in our DFT code (6 atoms): 8 s on 16 vCPUs (AMD EPYC).", "r²SCAN+rVV10 relaxation of a slab in our DFT code, 2 runs (20 to 164 atoms): 86 to 2,441 s each on 16 vCPUs (AMD EPYC).", "r²SCAN+rVV10 single point of a slab in our DFT code (164 atoms): 1,049 s on 60 vCPUs (Intel Xeon).", "r²SCAN+rVV10 relaxation of a slab in our DFT code (144 atoms): 228 s on 16 vCPUs (Intel Xeon).", "r²SCAN+rVV10 single point of a slab in our DFT code (144 atoms): 103 s on 16 vCPUs (AMD EPYC).", "r²SCAN+rVV10 single point of a slab in our DFT code (20 atoms): 73 s on 16 vCPUs (AMD EPYC).", "r²SCAN+rVV10 single point of the table's slab in our DFT code (144 atoms): 239 s on 16 vCPUs (Intel Xeon).", "HSE06 band edges of SiO₂, at listed points and over the zone, in our DFT code (6 atoms): 9 s on 16 vCPUs (AMD EPYC)."]}